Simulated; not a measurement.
{"formula": "Rb2EuP2O7", "space_group": "C2/c", "property": "effective masses", "method": {"name": "r²SCAN without spin–orbit coupling or phonons, as the bare bands' conductivity masses, averaged over each edge's carriers at 300 K", "program": "The DFT code and BoltzTraP2 26.3.1", "known_error": "We have no test on magnets or on bands as narrow as its holes', whose masses depend strongly on the functional, and whose real carriers often hop as small polarons."}, "notes": ["A carrier's mass is the harmonic mean over directions.", "The distance to the next band is the least at one k-point, among the states within 0.1 eV of the edge.", "A density-of-states mass is that of one band with both spins which would hold as many carriers.", "Spin–orbit coupling on its heavy atoms can change the masses markedly.", "The moments are held in their order, which a real crystal may have lost at 300 K. Another order, even of nearly the same energy, can halve or double a heavy mass.", "Values are capped at 50 mₑ. A heavier mass is only rough, and the interpolation's noise can make it far too light.", "r²SCAN puts europium's filled 4f states too high, so the holes here may be theirs where a real crystal's aren't.", "Coordinates of k are in the reciprocal axes of the conventional cell.", "The remaining notes are on the crystal's structure and ground state.", "r²SCAN can make the volume of a compound of divalent Eu 5% too small.", "r²SCAN puts europium's filled 4f states too high, so the real gap may be much wider than r²SCAN's.", "r²SCAN can choose the wrong magnetic order, or give one to a crystal that really has none."], "caution": "Some of these results are doubtful; see the notes after them.", "structure": {"cell": {"a": 10.293, "b": 5.885, "c": 13.464, "beta": 107.07}, "sites": [["Rb", "8f", 0.1488, 0.2186, 0.6662], ["Eu", "4c", 0.25, 0.25, 0], ["P", "8f", 0.0269, 0.274, 0.3649], ["O", "4e", 0, 0.157, 0.25], ["O", "8f", 0.1009, 0.4973, 0.3642], ["O", "8f", 0.1148, 0.3055, 0.1233], ["O", "8f", 0.1106, 0.0941, 0.436]], "relaxed_in": "r²SCAN", "starting_structure": "a guess, made by putting other elements into another crystal's structure, and relaxing or resizing it with learned potentials"}, "values": {"electron_mass_mₑ": 0.49, "electron_masses_by_direction_mₑ": {"at 20° from the normal to the ab plane": 0.46, "across that direction": 0.5}, "electron_density_of_states_mass_mₑ": 0.3, "effective_density_of_conduction_states_at_300_K_per_cm3": 4.2e+18, "conduction_bottom_at": "Γ", "distance_to_the_next_conduction_band_of_its_spin_eV": 0.94, "distance_to_the_conduction_bottom_of_the_other_spin_eV": 0.14, "hole_mass_mₑ": "over 50", "hole_masses_by_direction_mₑ": {"along a": "over 50", "along b": "over 50", "normal to the ab plane": "over 50"}, "hole_density_of_states_mass_mₑ": 36, "effective_density_of_valence_states_at_300_K_per_cm3": 5.5e+21, "valence_top_at": "zone-boundary point k = (0.5, 0.5, −0.5)", "distance_to_the_next_valence_band_of_its_spin_eV": 0.0, "distance_to_the_valence_top_of_the_other_spin_eV": "over 3"}, "ground_state": {"method": "r²SCAN", "program": "dft", "energy_above_hull_meV_per_atom": 0, "magnetic_order": "ferromagnetic", "kind_of_order_is_decided_in_this_method": false}, "notes_on_the_results": {"notes": ["The valence band comes within 0.02 eV of its top at Γ too.", "Holes, whose edge lies at the zone-boundary point k = (0.5, 0.5, −0.5): 100 mₑ along a, 280 along b and 4700 normal to the ab plane, with a harmonic mean of 220. Their band comes within 0.02 eV of that edge at Γ, where the gap counts as direct. Their density-of-states mass, that of one band with both spins which would hold as many carriers as all their valleys do, is 36.2 mₑ. At the edge's own wavevector, the next band of its spin lies 0.01 eV lower. Among the states within 0.1 eV of the edge, that vertical distance falls to zero. The other spin's edge lies about 4.99 eV lower.", "The gap of these bands, 0.43 eV, is well under HSE06's, 2.58, so their edges may be other states than the real ones, or have other shapes.", "The remaining notes are on the crystal's structure and ground state.", "The magnetic order is undecided, since the lowest states are too close to rank with confidence.", "The gap depends on the order: in r²SCAN and on the same k-points, another state, with opposed spins and no net moment, has a gap that is 0.06 eV wider."]}, "run_times": {"this_property": ["r²SCAN single point with band energies, 7 runs (24 atoms, 120 k-points, spin-polarised): from 31 s (bands at 12 k-points) to 1.8 min (bands at 320 k-points) on 16 vCPUs (Intel Xeon), summing to 6.1 min.", "BoltzTraP2, band interpolation and Boltzmann transport (24 atoms, 17 bands, 271 irreducible k-points): 22 s on 4 vCPUs (Intel Xeon).", "Together these used 99 vCPU-minutes."]}}